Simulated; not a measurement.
{"subject": "Diffusion of the O interstitial, at charge 0, along the Σ13 (510)[001] symmetric tilt boundary of MgO (rock salt)", "series": ["Interstitials diffusing along the Σ13 (510)[001] symmetric tilt boundary of MgO (rock salt), in which the moving element or its charge changes", "Diffusion of the O interstitial, at charge 0, along grain boundaries of MgO (rock salt), in which the boundary changes"], "method": "Plane-wave PAW r²SCAN, at a cutoff of 540 eV, with no spin–orbit coupling, zero-point energy, tunnelling or entropy. The periodic cell has 292 sites and one defect, 8.4 Å from its images. Its size is fixed, as are the atoms at its second boundary, 16.5 Å away. The perfect crystal's cell has 128 sites, and meshes that are about as dense. A learned potential proposed the defect's forms and the hops between them, some of several atoms at once, within about 4.5 Å of the boundary. An optimiser of ours then relaxed on r²SCAN's forces the forms that might be lowest, and the forms and saddles of the lowest routes, aiming at 0.03 eV/Å, on 3 k-points and with a Gaussian smearing of 0.01 eV. Those runs had no spin. For some lesser hop it found only a path that stays under the route's top, and no saddle. Hops in which atoms pass from site to site in a ring round the cell were left out. Each relaxed hop was traced from end to end, in steps that move no atom by more than about 0.7 Å, so a short one may have no points but its ends and its top. No frequencies were calculated. Each energy is a single point on 3 k-points, with a search for lower electronic states, extrapolated from a smearing of 0.01 eV. In the hybrids that search is the program's lighter one. The other methods are such single points on r²SCAN's deciding structures, on 3 k-points, scaled to their own volume of MgO: HSE06 (510 eV, lengths × 0.9995), DD-PBE0 (510 eV, lengths × 0.9958) and PBEsol (510 eV, lengths × 1.0027). Lengths, charges and moments are r²SCAN's. DD-PBE0 is a dielectric-dependent hybrid, whose share of exact exchange, 0.333, is one over r²SCAN's electronic permittivity of the host. Levels are means over the k-points, counted from the perfect crystal's valence edge. One with little share near the defect is the host's. A route is a chain of hops that carries the defect on without end, at least partly along the named direction, and its migration barrier is its highest point over that defect's lowest form. Of the host's atoms only O was sent from site to site, so forms and routes with antisites weren't sought, though any that turned up count. They could raise or lower the barrier. The clean boundary has the crystal's composition, and a strongly bound defect may mean that a real one doesn't. Each migration barrier counts from the lowest state in its own cell, so where the boundary binds the mover it can have a higher one than the crystal and still carry more.", "known_errors": "In random cases with a gap, a second search, twice as hard and on another potential, changed the easiest direction's value by 0.14 eV on average (10% of the mean value), and by over 0.1 eV in 2 of 12, and the other direction's by 0.05 eV on average (3% of the mean value), and by over 0.1 eV in 1 of 10. In tests, mostly of metals' grain boundaries, a new search in a cell of about twice the area changed the easiest direction's value by 0.15 eV on average (8% of the mean value), and by over 0.1 eV in 7 of 12, and the other direction's by 0.13 eV on average (6% of the mean value), and by over 0.1 eV in 3 of 11. One ordered boundary or interface at 0 K isn't a real one, which is more disordered and has many routes.", "lab_check": "This sort missed its lab check, of migration barriers in oxides. The mean error of r²SCAN was 2.69 eV for 6 measured activation energies, none in HfO₂ (75% of their size, with all of ours too low). Differences between movers in one oxide were off by 2.33 eV, or 166% of their measured size. A measured one can include the cost of forming the defect, which a migration barrier doesn't.", "clean_boundary": {"method": "r²SCAN", "crystal": "rock salt", "sigma": 13, "disorientation_deg": 22.62, "energy_J_m2": 1.696, "excess_volume_A": 1.26, "work_of_separation_J_m2": 1.1, "roomiest_hole_radius_A": 2.94, "roomiest_hole_radius_in_the_bulk_A": 1.82, "repeat_in_coincidence_cells": 1, "found_by": "A search of 499 trials on interatomic potentials, ranked by the learned PET-MAD, varied the grains' slide, the boundary's number of atoms and its repeat, at the crystal's composition. r²SCAN relaxed the lowest candidates, and this is the lowest of those that ended soundly, or the simplest that ties with it."}, "gap_of_the_perfect_crystal_eV": {"r²SCAN": 5.69, "HSE06": 6.56, "DD-PBE0": 8.27, "PBEsol": 4.62}, "doubts": ["Some of these results are doubtful; see the notes after them."], "in_the_perfect_crystal": [{"defect": "the O interstitial", "searched": {"PET-MAD": {"starts": 64, "forms": 2, "paths": 73}, "r²SCAN": {"forms": 1, "paths": 2, "further_tops_looked_at": 2}}, "forms": [{"form": "A", "O_atom_farthest_off_a_site": {"neighbours_A": {"O": [1.42]}, "next_atom_beyond_those_A": 1.92, "Voronoi_volume_A3": 8.0, "from_the_nearest_O_site_A": 0.71, "Bader_charge_e": -0.91}, "levels": {"r²SCAN": {"highest_filled": {"eV": 0.44, "share_near_the_defect": 0.74}, "lowest_empty": {"eV": 6.39, "share_near_the_defect": 0.24}}, "HSE06": {"highest_filled": {"eV": 0.29, "share_near_the_defect": 0.7}, "lowest_empty": {"eV": 7.31, "share_near_the_defect": 0.14}}}, "over_the_lowest_form_eV": {"r²SCAN": 0.0}}], "main_hops": [{"hop": 1, "between_forms": ["A", "A"], "atoms_that_move_A": [["O", 1.99]], "O_at_the_top": {"neighbours_A": {"O": [1.8, 1.81], "Mg": [1.82, 1.82]}, "next_atom_beyond_those_A": 2.51, "Voronoi_volume_A3": 7.5, "Bader_charge_e": -0.85}, "levels": {"r²SCAN": {"highest_filled": {"eV": 0.25, "share_near_the_defect": 0.87}, "lowest_empty": {"eV": 4.03, "share_near_the_defect": 0.96}}, "HSE06": {"highest_filled": {"eV": 0.16, "share_near_the_defect": 0.71}, "lowest_empty": {"eV": 5.33, "share_near_the_defect": 0.96}}}, "top_over_its_two_ends_eV": {"r²SCAN": [1.18, 1.18]}, "top_over_the_lowest_form_eV": {"r²SCAN": 1.18}}], "lowest_route_in_any_direction": {"hops_in_a_repeat": 1, "repeat_A": 2.97, "highest_hop": 1, "migration_barrier_eV": {"r²SCAN": 1.18, "HSE06": 1.54, "DD-PBE0": 1.71, "PBEsol": 1.03}}}], "at_the_boundary": [{"defect": "the O interstitial", "searched": {"PET-MAD": {"starts": 328, "forms": 82, "paths": 634}, "r²SCAN": {"forms": 16, "paths": 8, "further_tops_looked_at": 22}}, "forms": [{"form": "A", "O_atom_farthest_off_a_site": {"height_A": 0.51, "neighbours_A": {"O": [1.51]}, "next_atom_beyond_those_A": 2.08, "Voronoi_volume_A3": 13.2, "from_the_nearest_O_site_A": 1.32, "Bader_charge_e": -0.84}, "host_atoms_well_off_their_sites": 1, "levels": {"r²SCAN": {"highest_filled": {"eV": 0.01, "share_near_the_defect": 0.08}, "lowest_empty": {"eV": 4.31, "share_near_the_defect": 0.49}}, "HSE06": {"highest_filled": {"eV": 0.0, "share_near_the_defect": 0.06}, "lowest_empty": {"eV": 5.4, "share_near_the_defect": 0.02}}}, "over_the_lowest_form_eV": {"r²SCAN": 0.0}}, {"form": "B", "O_atom_farthest_off_a_site": {"height_A": 0.85, "neighbours_A": {"O": [1.52]}, "next_atom_beyond_those_A": 2.13, "Voronoi_volume_A3": 19.3, "from_the_nearest_O_site_A": 1.44, "Bader_charge_e": -0.79}, "host_atoms_well_off_their_sites": 1, "levels": {"r²SCAN": {"highest_filled": {"eV": 0.1, "share_near_the_defect": 0.75}, "lowest_empty": {"eV": 4.31, "share_near_the_defect": 0.47}}}, "over_the_lowest_form_eV": {"r²SCAN": 0.24}}, {"form": "C", "O_atom_farthest_off_a_site": {"height_A": 1.21, "neighbours_A": {"O": [1.52]}, "next_atom_beyond_those_A": 2.06, "Voronoi_volume_A3": 18.9, "from_the_nearest_O_site_A": 1.42, "Bader_charge_e": -0.79}, "host_atoms_well_off_their_sites": 1, "levels": {"r²SCAN": {"highest_filled": {"eV": 0.43, "share_near_the_defect": 0.88}, "lowest_empty": {"eV": 4.4, "share_near_the_defect": 0.19}}}, "over_the_lowest_form_eV": {"r²SCAN": 0.26}}, {"form": "D", "O_atom_farthest_off_a_site": {"height_A": 1.22, "neighbours_A": {"O": [1.52]}, "next_atom_beyond_those_A": 2.06, "Voronoi_volume_A3": 18.9, "from_the_nearest_O_site_A": 1.42, "Bader_charge_e": -0.79}, "host_atoms_well_off_their_sites": 1, "levels": {"r²SCAN": {"highest_filled": {"eV": 0.43, "share_near_the_defect": 0.88}, "lowest_empty": {"eV": 4.41, "share_near_the_defect": 0.18}}}, "over_the_lowest_form_eV": {"r²SCAN": 0.26}}, {"form": "E", "O_atom_farthest_off_a_site": {"height_A": 1.21, "neighbours_A": {"O": [1.52]}, "next_atom_beyond_those_A": 2.06, "Voronoi_volume_A3": 18.9, "from_the_nearest_O_site_A": 1.42, "Bader_charge_e": -0.79}, "host_atoms_well_off_their_sites": 1, "levels": {"r²SCAN": {"highest_filled": {"eV": 0.43, "share_near_the_defect": 0.88}, "lowest_empty": {"eV": 4.4, "share_near_the_defect": 0.19}}}, "over_the_lowest_form_eV": {"r²SCAN": 0.26}}, {"form": "F", "O_atom_farthest_off_a_site": {"height_A": 0.71, "neighbours_A": {"O": [1.52]}, "next_atom_beyond_those_A": 2.09, "Voronoi_volume_A3": 17.6, "from_the_nearest_O_site_A": 1.44, "Bader_charge_e": -0.8}, "host_atoms_well_off_their_sites": 1, "levels": {"r²SCAN": {"highest_filled": {"eV": 0.06, "share_near_the_defect": 0.63}, "lowest_empty": {"eV": 4.32, "share_near_the_defect": 0.51}}}, "over_the_lowest_form_eV": {"r²SCAN": 0.31}}, {"form": "G", "O_atom_farthest_off_a_site": {"height_A": 0.35, "neighbours_A": {"O": [1.53]}, "next_atom_beyond_those_A": 2.0, "Voronoi_volume_A3": 17.9, "from_the_nearest_O_site_A": 1.58, "Bader_charge_e": -0.78}, "host_atoms_well_off_their_sites": 1, "levels": {"r²SCAN": {"highest_filled": {"eV": 0.57, "share_near_the_defect": 0.87}, "lowest_empty": {"eV": 4.3, "share_near_the_defect": 0.54}}}, "over_the_lowest_form_eV": {"r²SCAN": 0.59}}, {"form": "H", "O_atom_farthest_off_a_site": {"height_A": 0.49, "neighbours_A": {"O": [1.47]}, "next_atom_beyond_those_A": 1.97, "Voronoi_volume_A3": 9.8, "from_the_nearest_O_site_A": 0.96, "Bader_charge_e": -0.87}, "host_atoms_well_off_their_sites": 1, "levels": {"r²SCAN": {"highest_filled": {"eV": 0.13, "share_near_the_defect": 0.63}, "lowest_empty": {"eV": 4.32, "share_near_the_defect": 0.15}}}, "over_the_lowest_form_eV": {"r²SCAN": 0.93}}, {"form": "I", "O_atom_farthest_off_a_site": {"height_A": 2.84, "neighbours_A": {"O": [1.44]}, "next_atom_beyond_those_A": 1.94, "Voronoi_volume_A3": 8.3, "from_the_nearest_O_site_A": 0.78, "Bader_charge_e": -0.91}, "levels": {"r²SCAN": {"highest_filled": {"eV": 0.27, "share_near_the_defect": 0.79}, "lowest_empty": {"eV": 4.4, "share_near_the_defect": 0.0}}}, "over_the_lowest_form_eV": {"r²SCAN": 1.42}}], "main_hops": [{"hop": 1, "between_forms": ["C", "E"], "atoms_that_move_A": [["O", 1.01]], "O_at_the_top": {"height_A": 1.1, "neighbours_A": {"O": [1.52]}, "next_atom_beyond_those_A": 2.01, "Voronoi_volume_A3": 19.7, "Bader_charge_e": -0.77}, "levels": {"r²SCAN": {"highest_filled": {"eV": 0.32, "share_near_the_defect": 0.91}, "lowest_empty": {"eV": 4.41, "share_near_the_defect": 0.0}}}, "top_over_its_two_ends_eV": {"r²SCAN": [0.14, 0.14]}, "top_over_the_lowest_form_eV": {"r²SCAN": 0.4}}, {"hop": 2, "between_forms": ["B", "E"], "atoms_that_move_A": [["O", 2.33]], "O_at_the_top": {"height_A": 1.13, "neighbours_A": {"Mg": [1.93, 1.94], "O": [2.05, 2.08]}, "next_atom_beyond_those_A": 3.43, "Voronoi_volume_A3": 19.5, "Bader_charge_e": -0.78, "moment_muB": 1.07}, "levels": {"r²SCAN": {"highest_filled": {"eV": 0.36, "share_near_the_defect": 0.85}, "lowest_empty": {"eV": 1.89, "share_near_the_defect": 0.92}, "cell_moment_muB": 2.0}, "HSE06": {"highest_filled": {"eV": 0.12, "share_near_the_defect": 0.78}, "lowest_empty": {"eV": 3.1, "share_near_the_defect": 0.92}, "cell_moment_muB": 2.0}}, "top_over_its_two_ends_eV": {"r²SCAN": [1.24, 1.22]}, "top_over_the_lowest_form_eV": {"r²SCAN": 1.48}}, {"hop": 3, "between_forms": ["D", "F"], "atoms_that_move_A": [["O", 2.22]], "O_at_the_top": {"height_A": 1.14, "neighbours_A": {"Mg": [1.93, 1.94], "O": [2.05, 2.08]}, "next_atom_beyond_those_A": 3.43, "Voronoi_volume_A3": 19.6, "Bader_charge_e": -0.78, "moment_muB": 1.07}, "levels": {"r²SCAN": {"highest_filled": {"eV": 0.36, "share_near_the_defect": 0.85}, "lowest_empty": {"eV": 1.89, "share_near_the_defect": 0.92}, "cell_moment_muB": 2.0}}, "top_over_its_two_ends_eV": {"r²SCAN": [1.23, 1.18]}, "top_over_the_lowest_form_eV": {"r²SCAN": 1.49}}, {"hop": 4, "between_forms": ["C", "B"], "atoms_that_move_A": [["O", 1.7]], "O_at_the_top": {"height_A": 1.14, "neighbours_A": {"Mg": [1.93, 1.94], "O": [2.05, 2.08]}, "next_atom_beyond_those_A": 3.43, "Voronoi_volume_A3": 19.5, "Bader_charge_e": -0.78, "moment_muB": 1.07}, "levels": {"r²SCAN": {"highest_filled": {"eV": 0.38, "share_near_the_defect": 0.86}, "lowest_empty": {"eV": 1.9, "share_near_the_defect": 0.92}, "cell_moment_muB": 2.0}, "HSE06": {"highest_filled": {"eV": 0.14, "share_near_the_defect": 0.78}, "lowest_empty": {"eV": 3.11, "share_near_the_defect": 0.92}, "cell_moment_muB": 2.0}}, "top_over_its_two_ends_eV": {"r²SCAN": [1.24, 1.26]}, "top_over_the_lowest_form_eV": {"r²SCAN": 1.5}}, {"hop": 5, "between_forms": ["G", "H"], "atoms_that_move_A": [["O", 2.72], ["O", 1.55], ["O", 1.0]], "O_at_the_top": {"height_A": 1.09, "neighbours_A": {"O": [1.84, 1.92], "Mg": [1.86, 1.87]}, "next_atom_beyond_those_A": 2.4, "Voronoi_volume_A3": 8.1, "Bader_charge_e": -0.89}, "levels": {"r²SCAN": {"highest_filled": {"eV": 0.35, "share_near_the_defect": 0.89}, "lowest_empty": {"eV": 3.31, "share_near_the_defect": 0.97}}, "HSE06": {"highest_filled": {"eV": 0.35, "share_near_the_defect": 0.92}, "lowest_empty": {"eV": 4.53, "share_near_the_defect": 0.95}}}, "top_over_its_two_ends_eV": {"r²SCAN": [2.2, 1.86]}, "top_over_the_lowest_form_eV": {"r²SCAN": 2.79}}], "lowest_route_along_[001]": {"hops_in_a_repeat": 3, "repeat_A": {"[001]": 4.2, "[1-50]": 0.0}, "highest_hop": 4, "migration_barrier_eV": {"r²SCAN": 1.5, "HSE06": 1.77, "DD-PBE0": 1.86, "PBEsol": 1.61}}, "lowest_route_along_[1-50]": {"hops_in_a_repeat": 4, "repeat_A": {"[001]": 4.2, "[1-50]": 10.72}, "highest_hop": 5}}], "result": {"in the perfect crystal": {"migration_barrier_eV": {"r²SCAN": 1.18, "HSE06": 1.54, "DD-PBE0": 1.71, "PBEsol": 1.03}}, "along [001]": {"migration_barrier_eV": {"r²SCAN": 1.5, "HSE06": 1.77, "DD-PBE0": 1.86, "PBEsol": 1.61}}, "segregation_energy_eV_negative_if_bound": {"r²SCAN": -2.22, "HSE06": -2.13, "DD-PBE0": -2.18, "PBEsol": -2.03}, "easiest_top_over_the_lowest_state_in_the_perfect_crystal_eV": {"r²SCAN": -0.72, "HSE06": -0.36, "DD-PBE0": -0.32, "PBEsol": -0.42}, "easiest_direction_less_the_perfect_crystal_eV": {"r²SCAN": 0.32, "HSE06": 0.23, "DD-PBE0": 0.15, "PBEsol": 0.58}, "with_the_segregation_energy_counted": {"about": "That difference plus the segregation energy is the change in the activation energy of the flux that this defect carries, while it's dilute and in equilibrium with the perfect crystal. A strongly bound one soon fills its sites, and then gains less. Another defect may carry more.", "easiest_direction_less_the_perfect_crystal_eV": {"r²SCAN": -1.91, "HSE06": -1.9, "DD-PBE0": -2.03, "PBEsol": -1.45}, "agreement": "The methods agree on the sign. In r²SCAN, HSE06, DD-PBE0 and PBEsol that flux has a lower activation energy along the boundary. They span 0.58 eV, or 29% of the largest."}, "log10_rates": {"about": "The common logarithm of (kT/h) exp(−E/kT), per second, with that migration barrier as E. The prefactor is assumed, and entropies and correlation are left out, so it may be off by a few powers of ten. It's for a defect that is already there.", "at_400_C": {"easiest direction": {"r²SCAN": 1.9, "HSE06": -0.1, "DD-PBE0": -0.8, "PBEsol": 1.1, "spread": 2.7}, "perfect crystal": {"r²SCAN": 4.3, "HSE06": 1.6, "DD-PBE0": 0.3, "PBEsol": 5.4, "spread": 5.1}}, "at_1000_C": {"easiest direction": {"r²SCAN": 7.5, "HSE06": 6.4, "DD-PBE0": 6.1, "PBEsol": 7.1, "spread": 1.4}, "perfect crystal": {"r²SCAN": 8.8, "HSE06": 7.3, "DD-PBE0": 6.7, "PBEsol": 9.3, "spread": 2.6}}}}, "structures": {"of": "the O interstitial, at the boundary, relaxed in r²SCAN", "cell_A": [[8.4075, 0.0, 0.0], [4.2038, 10.7176, 0.0], [-2.1019, -2.0611, 32.6213]], "boundary_at_z_A": 16.31, "symbols": "Mg Mg Mg Mg Mg Mg Mg Mg Mg Mg Mg Mg O O O O O O O O O O O O Mg Mg Mg Mg Mg Mg Mg Mg Mg Mg Mg Mg Mg Mg Mg Mg Mg Mg Mg Mg Mg Mg Mg Mg Mg Mg Mg Mg Mg Mg Mg Mg Mg Mg Mg Mg Mg Mg Mg Mg Mg Mg Mg Mg Mg Mg Mg Mg Mg Mg Mg Mg Mg Mg Mg Mg Mg Mg Mg Mg Mg Mg Mg Mg Mg Mg Mg Mg Mg Mg Mg Mg Mg Mg Mg Mg Mg Mg Mg Mg Mg Mg Mg Mg Mg Mg Mg Mg Mg Mg Mg Mg Mg Mg Mg Mg Mg Mg Mg Mg Mg Mg Mg Mg Mg Mg Mg Mg Mg Mg Mg Mg Mg Mg Mg Mg Mg Mg Mg Mg Mg Mg Mg Mg Mg Mg Mg Mg Mg Mg Mg Mg Mg Mg O O O O O O O O O O O O O O O O O O O O O O O O O O O O O O O O O O O O O O O O O O O O O O O O O O O O O O O O O O O O O O O O O O O O O O O O O O O O O O O O O O O O O O O O O O O O O O O O O O O O O O O O O O O O O O O O O O O O O O O O O O O O O O O O O O O O O O O", "lowest_form_A": [[0.0, 4.77, 0.74], [2.1, 2.75, 0.94], [0.0, 0.73, 1.41], [0.0, -1.33, 30.79], [2.1, 0.68, 31.26], [0.0, 2.71, 31.46], [4.2, 4.77, 0.74], [6.31, 2.75, 0.94], [4.2, 0.73, 1.41], [4.2, -1.33, 30.79], [6.31, 0.68, 31.26], [4.2, 2.71, 31.46], [2.1, 4.81, 0.75], [0.0, 2.74, 0.93], [2.1, 0.73, 1.37], [2.1, -1.33, 30.83], [0.0, 0.68, 31.27], [2.1, 2.74, 31.45], [6.31, 4.81, 0.75], [4.2, 2.74, 0.93], [6.31, 0.73, 1.37], [6.31, -1.33, 30.83], [4.2, 0.68, 31.27], [6.31, 2.74, 31.45], [2.1, 9.46, 1.89], [-0.0, 7.5, 2.36], [2.1, 5.42, 2.63], [-0.0, 3.24, 3.09], [2.1, 1.22, 3.49], [-0.0, 9.9, 3.94], [2.1, 7.84, 4.36], [-0.0, 5.77, 4.74], [2.1, 3.7, 5.13], [-0.0, 1.64, 5.57], [2.1, 10.31, 5.99], [-0.0, 8.24, 6.41], [2.1, 6.18, 6.81], [-0.0, 4.12, 7.21], [2.1, 2.06, 7.62], [-0.0, -0.0, 8.04], [2.1, 8.65, 8.46], [-0.0, 6.59, 8.87], [2.1, 4.54, 9.28], [-0.0, 2.47, 9.67], [2.1, 0.4, 10.09], [-0.01, 9.07, 10.52], [2.1, 7.01, 10.95], [-0.0, 4.95, 11.34], [2.1, 2.87, 11.72], [-0.01, 0.8, 12.15], [2.11, 9.49, 12.6], [-0.0, 7.47, 12.99], [2.1, 5.3, 13.45], [-0.01, 3.21, 13.72], [2.09, 1.25, 14.19], [-0.02, -0.69, 14.81], [2.1, 7.97, 15.12], [0.0, 5.94, 15.34], [2.1, 5.93, 17.25], [0.02, 7.96, 17.43], [2.21, -0.74, 17.93], [-0.01, 1.32, 18.36], [2.11, 3.22, 18.89], [0.01, 5.31, 19.16], [2.11, 7.48, 19.6], [-0.0, -1.23, 20.1], [2.1, 0.81, 20.46], [0.0, 2.88, 20.88], [2.1, 4.95, 21.27], [0.01, 7.01, 21.66], [2.1, 9.07, 22.1], [0.0, 0.42, 22.53], [2.1, 2.47, 22.94], [0.0, 4.54, 23.33], [2.11, 6.6, 23.74], [0.0, 8.65, 24.16], [2.1, 0.0, 24.58], [0.0, 2.06, 25.0], [2.1, 4.12, 25.4], [0.0, 6.18, 25.79], [2.1, 8.25, 26.21], [0.0, -0.42, 26.64], [2.1, 1.64, 27.08], [0.0, 3.71, 27.46], [2.1, 5.78, 27.85], [0.0, 7.84, 28.26], [2.1, -0.84, 28.71], [0.0, 1.18, 29.12], [2.1, 3.36, 29.57], [0.0, 5.44, 29.85], [2.1, 7.4, 30.31], [6.3, 9.46, 1.89], [4.2, 7.5, 2.36], [6.3, 5.42, 2.63], [4.2, 3.24, 3.09], [6.3, 1.22, 3.49], [4.2, 9.9, 3.94], [6.3, 7.84, 4.36], [4.2, 5.77, 4.74], [6.3, 3.7, 5.13], [4.2, 1.64, 5.57], [6.3, 10.31, 5.99], [4.2, 8.24, 6.41], [6.3, 6.18, 6.81], [4.2, 4.12, 7.21], [6.3, 2.06, 7.62], [4.2, -0.0, 8.04], [6.3, 8.65, 8.46], [4.2, 6.59, 8.87], [6.3, 4.54, 9.28], [4.2, 2.47, 9.67], [6.3, 0.4, 10.09], [4.2, 9.07, 10.52], [6.3, 7.01, 10.95], [4.2, 4.95, 11.34], [6.3, 2.88, 11.72], [4.2, 0.81, 12.14], [6.29, 9.49, 12.6], [4.2, 7.48, 13.0], [6.3, 5.29, 13.45], [4.2, 3.21, 13.72], [6.3, 1.24, 14.17], [4.2, -0.74, 14.64], [6.31, 7.97, 15.14], [4.21, 5.92, 15.34], [6.33, 5.92, 17.26], [4.22, 7.87, 17.43], [6.27, -0.69, 17.86], [4.21, 1.27, 18.44], [6.3, 3.23, 18.91], [4.21, 5.29, 19.16], [6.32, 7.47, 19.6], [4.22, -1.22, 20.02], [6.31, 0.82, 20.47], [4.2, 2.88, 20.9], [6.31, 4.95, 21.28], [4.21, 7.0, 21.66], [6.32, 9.07, 22.1], [4.2, 0.41, 22.52], [6.31, 2.47, 22.94], [4.21, 4.54, 23.34], [6.31, 6.6, 23.74], [4.21, 8.65, 24.16], [6.31, 0.0, 24.58], [4.21, 2.06, 25.0], [6.31, 4.12, 25.4], [4.21, 6.18, 25.79], [6.31, 8.25, 26.21], [4.21, -0.42, 26.64], [6.31, 1.64, 27.08], [4.21, 3.71, 27.46], [6.31, 5.78, 27.85], [4.21, 7.84, 28.26], [6.31, -0.84, 28.71], [4.2, 1.18, 29.12], [6.31, 3.36, 29.57], [4.2, 5.44, 29.85], [6.31, 7.4, 30.31], [-0.0, 9.46, 1.85], [2.1, 7.48, 2.31], [-0.0, 5.41, 2.65], [2.1, 3.25, 3.08], [-0.0, 1.21, 3.49], [2.1, 9.9, 3.94], [-0.0, 7.84, 4.36], [2.1, 5.77, 4.73], [-0.0, 3.71, 5.13], [2.1, 1.65, 5.56], [-0.0, 10.31, 5.99], [2.1, 8.24, 6.4], [-0.0, 6.18, 6.8], [2.1, 4.12, 7.2], [-0.0, 2.06, 7.62], [2.1, -0.0, 8.04], [-0.0, 8.65, 8.46], [2.1, 6.59, 8.87], [-0.0, 4.54, 9.27], [2.1, 2.47, 9.67], [-0.0, 0.41, 10.09], [2.1, 9.06, 10.52], [-0.0, 7.0, 10.95], [2.1, 4.95, 11.35], [-0.0, 2.88, 11.71], [2.1, 0.81, 12.14], [-0.02, 9.49, 12.58], [2.1, 7.45, 13.0], [-0.0, 5.31, 13.44], [2.1, 3.24, 13.77], [-0.01, 1.27, 14.2], [2.11, -0.74, 14.72], [0.0, 7.97, 15.17], [2.1, 5.91, 15.34], [0.02, 5.9, 17.27], [2.13, 7.99, 17.45], [-0.36, -0.05, 16.82], [2.1, 1.25, 18.38], [0.0, 3.26, 18.84], [2.11, 5.32, 19.17], [0.01, 7.47, 19.61], [2.1, -1.22, 20.02], [0.0, 0.81, 20.45], [2.1, 2.88, 20.9], [0.01, 4.95, 21.26], [2.11, 7.01, 21.66], [0.01, 9.07, 22.1], [2.1, 0.41, 22.52], [0.0, 2.47, 22.94], [2.1, 4.54, 23.33], [0.0, 6.6, 23.73], [2.1, 8.65, 24.15], [0.0, 0.0, 24.58], [2.1, 2.06, 25.0], [0.0, 4.12, 25.4], [2.1, 6.18, 25.79], [0.0, 8.25, 26.21], [2.1, -0.42, 26.63], [0.0, 1.65, 27.07], [2.1, 3.71, 27.47], [0.0, 5.78, 27.83], [2.1, 7.84, 28.26], [0.0, -0.85, 28.71], [2.1, 1.19, 29.12], [0.0, 3.35, 29.55], [2.1, 5.42, 29.89], [0.0, 7.4, 30.35], [4.2, 9.46, 1.85], [6.3, 7.48, 2.31], [4.2, 5.41, 2.65], [6.3, 3.25, 3.08], [4.2, 1.21, 3.49], [6.3, 9.9, 3.94], [4.2, 7.84, 4.36], [6.3, 5.77, 4.73], [4.2, 3.71, 5.13], [6.3, 1.65, 5.56], [4.2, 10.31, 5.99], [6.3, 8.24, 6.4], [4.2, 6.18, 6.8], [6.3, 4.12, 7.2], [4.2, 2.06, 7.62], [6.3, -0.0, 8.04], [4.2, 8.65, 8.46], [6.3, 6.59, 8.87], [4.2, 4.54, 9.27], [6.3, 2.47, 9.67], [4.2, 0.41, 10.09], [6.3, 9.06, 10.52], [4.2, 7.0, 10.95], [6.3, 4.95, 11.35], [4.2, 2.88, 11.71], [6.3, 0.81, 12.13], [4.2, 9.49, 12.59], [6.3, 7.46, 13.01], [4.2, 5.31, 13.44], [6.3, 3.24, 13.76], [4.2, 1.26, 14.22], [6.26, -0.75, 14.66], [4.21, 7.97, 15.19], [6.31, 5.9, 15.34], [4.21, 5.86, 17.27], [6.33, 7.96, 17.46], [4.23, -0.73, 17.9], [6.28, 1.27, 18.45], [4.2, 3.24, 18.86], [6.31, 5.31, 19.17], [4.22, 7.47, 19.6], [6.32, -1.21, 20.01], [4.2, 0.81, 20.48], [6.31, 2.88, 20.91], [4.21, 4.95, 21.26], [6.31, 7.01, 21.66], [4.21, 9.07, 22.11], [6.31, 0.41, 22.52], [4.21, 2.47, 22.94], [6.31, 4.54, 23.34], [4.21, 6.6, 23.73], [6.31, 8.65, 24.15], [4.21, 0.0, 24.58], [6.31, 2.06, 25.0], [4.21, 4.12, 25.4], [6.31, 6.18, 25.79], [4.21, 8.25, 26.21], [6.31, -0.42, 26.63], [4.21, 1.65, 27.07], [6.31, 3.71, 27.47], [4.21, 5.78, 27.83], [6.31, 7.84, 28.26], [4.2, -0.85, 28.71], [6.31, 1.19, 29.12], [4.2, 3.35, 29.55], [6.31, 5.42, 29.89], [4.2, 7.4, 30.35], [0.14, -0.88, 17.98]], "top_of_the_easiest_route_A": [[0.0, 4.77, 0.74], [2.1, 2.75, 0.94], [0.0, 0.73, 1.41], [0.0, -1.33, 30.79], [2.1, 0.68, 31.26], [0.0, 2.71, 31.46], [4.2, 4.77, 0.74], [6.31, 2.75, 0.94], [4.2, 0.73, 1.41], [4.2, -1.33, 30.79], [6.31, 0.68, 31.26], [4.2, 2.71, 31.46], [2.1, 4.81, 0.75], [0.0, 2.74, 0.93], [2.1, 0.73, 1.37], [2.1, -1.33, 30.83], [0.0, 0.68, 31.27], [2.1, 2.74, 31.45], [6.31, 4.81, 0.75], [4.2, 2.74, 0.93], [6.31, 0.73, 1.37], [6.31, -1.33, 30.83], [4.2, 0.68, 31.27], [6.31, 2.74, 31.45], [2.1, 9.46, 1.9], [0.0, 7.5, 2.36], [2.1, 5.42, 2.64], [0.0, 3.24, 3.09], [2.1, 1.22, 3.5], [0.0, 9.9, 3.94], [2.1, 7.84, 4.36], [0.0, 5.76, 4.75], [2.1, 3.7, 5.14], [0.0, 1.64, 5.57], [2.1, 10.31, 6.0], [0.0, 8.24, 6.42], [2.1, 6.17, 6.81], [0.0, 4.12, 7.22], [2.1, 2.06, 7.63], [0.0, -0.0, 8.05], [2.1, 8.65, 8.47], [0.0, 6.59, 8.88], [2.1, 4.53, 9.29], [-0.0, 2.47, 9.68], [2.1, 0.4, 10.1], [-0.0, 9.06, 10.53], [2.1, 7.0, 10.96], [0.0, 4.94, 11.35], [2.1, 2.87, 11.74], [0.0, 0.81, 12.16], [2.1, 9.49, 12.6], [0.0, 7.46, 13.0], [2.1, 5.29, 13.46], [0.01, 3.2, 13.75], [2.09, 1.26, 14.24], [-0.0, -0.74, 14.68], [2.1, 7.96, 15.15], [0.0, 5.92, 15.36], [2.09, 5.9, 17.25], [0.01, 7.96, 17.43], [2.11, -0.79, 17.88], [-0.06, 1.26, 18.35], [2.18, 3.26, 18.86], [-0.01, 5.37, 19.17], [2.11, 7.48, 19.6], [0.01, -1.21, 19.99], [2.11, 0.81, 20.46], [-0.0, 2.89, 20.89], [2.1, 4.96, 21.26], [0.0, 7.02, 21.66], [2.11, 9.08, 22.08], [0.0, 0.41, 22.51], [2.1, 2.48, 22.93], [-0.0, 4.54, 23.33], [2.1, 6.6, 23.73], [0.0, 8.66, 24.14], [2.1, 0.0, 24.57], [0.0, 2.06, 24.99], [2.1, 4.12, 25.39], [0.0, 6.19, 25.79], [2.1, 8.25, 26.2], [0.0, -0.41, 26.63], [2.1, 1.65, 27.07], [0.0, 3.71, 27.46], [2.1, 5.78, 27.84], [0.0, 7.85, 28.26], [2.1, -0.84, 28.71], [0.0, 1.18, 29.11], [2.1, 3.36, 29.57], [0.0, 5.44, 29.84], [2.1, 7.4, 30.31], [6.31, 9.46, 1.9], [4.2, 7.5, 2.36], [6.31, 5.42, 2.64], [4.2, 3.24, 3.09], [6.31, 1.22, 3.5], [4.2, 9.9, 3.94], [6.31, 7.84, 4.36], [4.2, 5.76, 4.75], [6.31, 3.7, 5.14], [4.2, 1.64, 5.57], [6.3, 10.31, 6.0], [4.2, 8.24, 6.42], [6.31, 6.17, 6.81], [4.2, 4.12, 7.22], [6.31, 2.06, 7.63], [4.2, -0.0, 8.05], [6.3, 8.65, 8.47], [4.2, 6.59, 8.88], [6.31, 4.53, 9.29], [4.2, 2.47, 9.68], [6.3, 0.4, 10.1], [4.2, 9.06, 10.53], [6.31, 7.0, 10.96], [4.2, 4.94, 11.35], [6.31, 2.87, 11.74], [4.2, 0.81, 12.16], [6.3, 9.49, 12.61], [4.2, 7.46, 13.0], [6.31, 5.28, 13.46], [4.2, 3.21, 13.74], [6.31, 1.25, 14.2], [4.2, -0.74, 14.68], [6.31, 7.96, 15.15], [4.2, 5.93, 15.35], [6.31, 5.94, 17.26], [4.2, 7.96, 17.43], [6.32, -0.76, 17.92], [4.28, 1.23, 18.39], [6.24, 3.25, 18.88], [4.2, 5.34, 19.16], [6.3, 7.48, 19.61], [4.21, -1.22, 20.0], [6.31, 0.82, 20.45], [4.2, 2.88, 20.88], [6.3, 4.96, 21.27], [4.2, 7.02, 21.65], [6.31, 9.08, 22.09], [4.21, 0.41, 22.51], [6.3, 2.48, 22.93], [4.2, 4.54, 23.32], [6.3, 6.6, 23.73], [4.2, 8.66, 24.14], [6.31, 0.0, 24.57], [4.2, 2.06, 24.99], [6.3, 4.12, 25.39], [4.2, 6.19, 25.78], [6.31, 8.25, 26.2], [4.2, -0.41, 26.63], [6.31, 1.65, 27.07], [4.2, 3.71, 27.46], [6.31, 5.78, 27.84], [4.2, 7.85, 28.26], [6.31, -0.84, 28.71], [4.2, 1.18, 29.11], [6.31, 3.36, 29.57], [4.2, 5.44, 29.84], [6.31, 7.4, 30.31], [0.0, 9.46, 1.85], [2.1, 7.48, 2.32], [0.0, 5.4, 2.65], [2.1, 3.25, 3.08], [0.0, 1.21, 3.49], [2.1, 9.9, 3.94], [0.0, 7.84, 4.37], [2.1, 5.76, 4.74], [0.0, 3.71, 5.14], [2.1, 1.64, 5.57], [0.0, 10.3, 6.0], [2.1, 8.24, 6.41], [0.0, 6.18, 6.81], [2.1, 4.12, 7.21], [0.0, 2.06, 7.63], [2.1, -0.0, 8.05], [0.0, 8.65, 8.47], [2.1, 6.59, 8.88], [-0.0, 4.53, 9.28], [2.1, 2.47, 9.68], [0.0, 0.4, 10.1], [2.1, 9.06, 10.52], [-0.0, 7.0, 10.96], [2.1, 4.94, 11.36], [-0.0, 2.87, 11.72], [2.1, 0.8, 12.16], [-0.0, 9.49, 12.61], [2.1, 7.46, 13.01], [-0.0, 5.3, 13.45], [2.1, 3.24, 13.76], [-0.01, 1.24, 14.22], [2.1, -0.74, 14.74], [0.0, 7.97, 15.17], [2.1, 5.91, 15.34], [2.11, 7.96, 17.46], [0.01, -0.74, 17.88], [2.27, 1.14, 18.34], [-0.18, 3.37, 18.88], [2.1, 5.32, 19.18], [0.0, 7.47, 19.61], [2.11, -1.21, 20.0], [0.02, 0.84, 20.42], [2.09, 2.87, 20.86], [-0.0, 4.96, 21.26], [2.1, 7.02, 21.66], [0.0, 9.08, 22.09], [2.1, 0.42, 22.51], [0.0, 2.48, 22.92], [2.1, 4.54, 23.32], [0.0, 6.6, 23.73], [2.1, 8.66, 24.14], [0.0, 0.01, 24.57], [2.1, 2.06, 24.99], [0.0, 4.12, 25.39], [2.1, 6.19, 25.79], [0.0, 8.25, 26.2], [2.1, -0.41, 26.63], [0.0, 1.65, 27.06], [2.1, 3.71, 27.46], [0.0, 5.78, 27.83], [2.1, 7.85, 28.25], [0.0, -0.84, 28.7], [2.1, 1.19, 29.11], [0.0, 3.35, 29.55], [2.1, 5.42, 29.88], [0.0, 7.4, 30.34], [4.2, 9.46, 1.85], [6.31, 7.48, 2.32], [4.2, 5.4, 2.65], [6.31, 3.25, 3.08], [4.2, 1.21, 3.49], [6.31, 9.9, 3.94], [4.2, 7.84, 4.37], [6.31, 5.76, 4.74], [4.2, 3.71, 5.14], [6.31, 1.64, 5.57], [4.2, 10.3, 6.0], [6.3, 8.24, 6.41], [4.2, 6.18, 6.81], [6.3, 4.12, 7.21], [4.2, 2.06, 7.63], [6.3, -0.0, 8.05], [4.2, 8.65, 8.47], [6.3, 6.59, 8.88], [4.2, 4.53, 9.28], [6.3, 2.47, 9.68], [4.2, 0.4, 10.1], [6.31, 9.06, 10.53], [4.2, 7.0, 10.96], [6.3, 4.94, 11.36], [4.2, 2.87, 11.72], [6.3, 0.8, 12.15], [4.2, 9.49, 12.6], [6.31, 7.46, 13.02], [4.2, 5.31, 13.44], [6.3, 3.23, 13.78], [4.2, 1.25, 14.25], [6.3, -0.74, 14.73], [4.2, 7.97, 15.17], [6.3, 5.9, 15.34], [4.2, 5.9, 17.27], [6.3, 7.96, 17.45], [4.24, -0.76, 17.89], [6.3, 1.26, 18.37], [4.22, 3.24, 18.85], [6.28, 5.36, 19.19], [4.2, 7.47, 19.61], [6.31, -1.21, 20.01], [4.21, 0.82, 20.46], [6.3, 2.88, 20.89], [4.2, 4.95, 21.26], [6.3, 7.02, 21.66], [4.21, 9.09, 22.08], [6.31, 0.42, 22.51], [4.2, 2.48, 22.92], [6.3, 4.54, 23.33], [4.2, 6.6, 23.73], [6.31, 8.66, 24.14], [4.21, 0.01, 24.57], [6.31, 2.06, 24.99], [4.2, 4.12, 25.39], [6.31, 6.19, 25.79], [4.2, 8.25, 26.2], [6.31, -0.41, 26.63], [4.2, 1.65, 27.06], [6.31, 3.71, 27.46], [4.2, 5.78, 27.83], [6.31, 7.85, 28.25], [4.2, -0.84, 28.7], [6.31, 1.19, 29.11], [4.2, 3.35, 29.55], [6.31, 5.42, 29.88], [4.2, 7.4, 30.34], [-0.0, 5.92, 17.27], [1.08, 2.55, 17.45]]}, "notes_on_the_results": {"doubts": ["For the O interstitial, at the boundary: the final single point at its highest point along [001] is magnetic, which lowers it by 0.39 eV in r²SCAN, 0.06 eV in HSE06, 0.09 eV in DD-PBE0 and 0.14 eV in PBEsol, and it wasn't relaxed in that state.", "For the O interstitial, at the boundary: the final single points moved its barrier along [001] by -0.40 eV, or 21%, so another route might be lower at their settings."]}, "run_times": ["search for forms and paths on the learned potential PET-MAD (293 atoms): 26,417 s on 16 vCPUs (AMD EPYC).", "r²SCAN relaxations of forms, paths and saddles in the DFT code, 32 runs (293 atoms): 233 to 3,972 s each on 16 vCPUs (AMD EPYC, AMD EPYC 9755, Intel Xeon, Intel Xeon 6975P-C, Intel Xeon Platinum 8375C).", "search for forms and paths on the learned potential PET-MAD, 11 runs (129 to 293 atoms): 3 to 8,547 s each on 8 vCPUs (AMD EPYC, Intel Xeon).", "r²SCAN single point, with a search for lower electronic states, in the DFT code, 14 runs (293 atoms): 20 to 69 s each on one H100.", "HSE06 stresses of the perfect crystal, for its lattice, in the DFT code (2 atoms): 10 s on 16 vCPUs (Intel Xeon).", "HSE06 single point, with a search for lower electronic states, in the DFT code, 4 runs (293 atoms): 77 to 177 s each on one H100.", "r²SCAN electronic permittivity of the perfect crystal (2 atoms): 8 s on 16 vCPUs (Intel Xeon).", "DD-PBE0 stresses of the perfect crystal, for its lattice, in the DFT code (2 atoms): 11 s on 16 vCPUs (AMD EPYC).", "DD-PBE0 single point, with a search for lower electronic states, in the DFT code, 4 runs (293 atoms): 99 to 286 s each on one H100.", "PBEsol stresses of the perfect crystal, for its lattice, in the DFT code (2 atoms): 7 s on 16 vCPUs (Intel Xeon).", "PBEsol single point, with a search for lower electronic states, in the DFT code, 4 runs (293 atoms): 20 to 42 s each on one H100.", "r²SCAN single point, with a search for lower electronic states, in the DFT code (292 atoms): 18 s on one H200.", "HSE06 single point, with a search for lower electronic states, in the DFT code, 4 runs (128 to 292 atoms): 18 to 72 s each on one H200.", "DD-PBE0 single point, with a search for lower electronic states, in the DFT code, 4 runs (128 to 292 atoms): 20 to 91 s each on one H200.", "PBEsol single point, with a search for lower electronic states, in the DFT code (292 atoms): 17 s on one H200.", "r²SCAN band edges of the perfect crystal (2 atoms): 8 s on 16 vCPUs (Intel Xeon).", "HSE06 band edges of the perfect crystal (2 atoms): 7 s on 16 vCPUs (Intel Xeon).", "DD-PBE0 band edges of the perfect crystal (2 atoms): 8 s on 16 vCPUs (AMD EPYC).", "PBEsol band edges of the perfect crystal (2 atoms): 5 s on 16 vCPUs (Intel Xeon).", "r²SCAN relaxations of forms, paths and saddles in the DFT code, 4 runs (129 atoms): 239 to 424 s each on 8 vCPUs (AMD EPYC).", "r²SCAN single point, with a search for lower electronic states, in the DFT code, 3 runs (128 to 129 atoms): 222 to 308 s each on 8 vCPUs (AMD EPYC).", "PBEsol single point, with a search for lower electronic states, in the DFT code, 3 runs (128 to 129 atoms): 141 to 144 s each on 8 vCPUs (AMD EPYC, Intel Xeon)."]}